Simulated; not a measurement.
{"property": "segregation of a dopant, solute or vacancy to a planar fault", "host": "InN", "host_structure": "wurtzite", "fault": "I2 stacking fault on (0 0 0 1)", "guest": "Y on a site of In, neutral", "series": ["Guests on sites of In at the I2 stacking fault on (0 0 0 1) in wurtzite InN"], "definition": "A segregation energy is that of the cell with the guest at a site, less that with it at the reference, 11.1 Å from the fault's middle. A negative one means that the fault binds the guest. The record is for this charge alone, which needn't be the stable one.", "method": "r²SCAN, with plane waves and PAW, in a fixed periodic cell of 192 sites, in which the faults lie 23 Å apart and the guest 12.3 Å from its images. The learned potential PET-MAD, which knows no charge, relaxed 24 starts, with the guest or its neighbours pushed off each site. r²SCAN relaxed every atom, from each ideal site, shaken and without symmetry. The plane waves faded out smoothly about a cutoff of 510 eV, with Gaussian smearing of 0.01 eV, and energies are taken to zero width. The k-mesh was 2×2×1, shifted off Γ. The DFT code's search for lower electronic states ran on each final structure, and included magnetic ones. HSE06 and PBEsol repeated the main sites as single points on r²SCAN's structures, at 480 and 480 eV. The structures were scaled by 0.998 for PBEsol, which brings the pure host to that functional's own volume. There is no spin–orbit coupling, and no vibration or temperature. Neighbours are listed out to 2.64 Å, or to 1.22 times the nearest one's distance if that is more.", "known_errors": "No segregation energy has been checked against a measurement. Wider or longer cells moved ten guests' energies by 0.003 eV (3%) on average, and at most by 0.019. A search with about three times the starts, and harder shakes, changed one of 32 cases drawn at random by over 0.01 eV: an interstitial H, by 0.08. None of those guests had a lone pair.", "segregation_energy_on_the_site_nearest_the_fault's_middle_eV": {"r2SCAN": 0.066, "HSE06": 0.061, "PBEsol": 0.066}, "agreement": "The methods agree on the sign. They span 0.005, or 8% of their mean size.", "lowest_site_near_the_fault": {"height_ang": -5.39, "segregation_energy_eV": {"r2SCAN": 0.007, "HSE06": 0.007, "PBEsol": 0.007}}, "sites": [{"height_ang": 0.35, "segregation_energy_eV": {"r2SCAN": 0.066, "HSE06": 0.061, "PBEsol": 0.066}, "r2SCAN": {"without_the_guest": {"stacking": "cubic", "neighbours_ang": "3 N at 2.166, 1 N at 2.174", "bader_charge_e": 1.54}, "neighbours_ang": "3 N at 2.236, 1 N at 2.247", "move_off_the_site_ang": 0.0, "bader_charge_e": 2.01, "gap_on_a_mesh_that_misses_the_band_edges_eV": 1.15}}, {"height_ang": -2.53, "segregation_energy_eV": {"r2SCAN": 0.012, "HSE06": 0.01, "PBEsol": 0.018}, "r2SCAN": {"without_the_guest": {"stacking": "cubic", "neighbours_ang": "3 N at 2.164, 1 N at 2.174", "bader_charge_e": 1.55}, "neighbours_ang": "3 N at 2.236, 1 N at 2.254", "move_off_the_site_ang": 0.04, "bader_charge_e": 2.02, "gap_on_a_mesh_that_misses_the_band_edges_eV": 1.16}}, {"height_ang": 3.22, "segregation_energy_eV": {"r2SCAN": 0.063}, "r2SCAN": {"without_the_guest": {"stacking": "hexagonal", "neighbours_ang": "4 N at 2.165", "bader_charge_e": 1.54}, "neighbours_ang": "4 N at 2.237", "move_off_the_site_ang": 0.0, "bader_charge_e": 2.01, "gap_on_a_mesh_that_misses_the_band_edges_eV": 1.15}}, {"height_ang": -5.39, "segregation_energy_eV": {"r2SCAN": 0.007, "HSE06": 0.007, "PBEsol": 0.007}, "r2SCAN": {"without_the_guest": {"stacking": "hexagonal", "neighbours_ang": "3 N at 2.163, 1 N at 2.168", "bader_charge_e": 1.55}, "neighbours_ang": "3 N at 2.236, 1 N at 2.245", "move_off_the_site_ang": 0.04, "bader_charge_e": 2.02, "gap_on_a_mesh_that_misses_the_band_edges_eV": 1.16}}, {"height_ang": 8.95, "segregation_energy_eV": {"r2SCAN": 0.0}, "r2SCAN": {"without_the_guest": {"stacking": "hexagonal", "neighbours_ang": "3 N at 2.163, 1 N at 2.168", "bader_charge_e": 1.55}, "neighbours_ang": "3 N at 2.236, 1 N at 2.245", "move_off_the_site_ang": 0.03, "bader_charge_e": 2.02, "gap_on_a_mesh_that_misses_the_band_edges_eV": 1.14}}, {"height_ang": -11.12, "role": "the reference", "stands_at_eV": 0.0, "r2SCAN": {"without_the_guest": {"stacking": "hexagonal", "neighbours_ang": "3 N at 2.163, 1 N at 2.168", "bader_charge_e": 1.55}, "neighbours_ang": "3 N at 2.236, 1 N at 2.246", "move_off_the_site_ang": 0.03, "bader_charge_e": 2.02, "gap_on_a_mesh_that_misses_the_band_edges_eV": 1.14}}], "change_in_the_fault's_energy_for_each_percent_of_those_sites_mJ_per_m2": {"about": "It's an estimate for dilute guests spread at random, with no segregation. One part sums the energies on the 4 atomic planes of In nearest the fault, and is uncertain by about 0.3, from the reference alone. The other is from the fault's own stress, as each per cent changes the lattice by +0.052%, taken as alike along all axes.", "r2SCAN": 2.7, "its_parts": {"from_the_sites": 2.2, "from_the_lattice": 0.6}}, "relaxation_volume_at_the_reference_from_the_cell's_pressure_r2SCAN_ang3": 4.9, "clean_fault_r2SCAN": {"energy_mJ_per_m2": 83.4, "expansion_along_the_normal_ang": 0.038, "volume_for_each_site_ang3": 15.62}, "perfect_crystal_r2SCAN": {"space_group": "P6_3mc (186)", "unstrained_cell_to_which_the_indices_refer": {"a_ang": 3.548, "b_ang": 3.548, "c_ang": 5.722, "alpha": 90.0, "beta": 90.0, "gamma": 120.0}, "bulk_modulus_at_fixed_shape_and_sites_GPa": 140, "unstrained_gap_eV": 0.08}, "structures_r2SCAN": {"about": "The atoms are those nearest the guest, in Å from it, with z along the fault's normal.", "cell_ang": [[10.643, -6.145, 0.0], [0.0, 12.289, 0.0], [-1.774, -1.024, 22.926]], "at_a_height_of_0.35_ang": ["Y 0.000 0.000 0.000", "N -1.831 -1.057 -0.729", "N 0.000 2.114 -0.729", "N 1.831 -1.057 -0.729", "N 0.000 0.001 2.247", "In 0.000 -2.058 2.899", "In -1.782 1.030 2.899", "In 1.783 1.030 2.899", "In 0.000 2.071 -2.896", "In -1.794 -1.036 -2.896", "In 1.794 -1.036 -2.896", "In 1.779 3.098 -0.007", "In 3.572 -0.009 -0.007", "In -1.793 -3.089 -0.007", "In 1.794 -3.089 -0.007", "In -3.572 -0.009 -0.007", "In -1.778 3.098 -0.007"], "at_the_reference": ["Y 0.000 0.000 0.000", "N 1.843 1.064 -0.685", "N 0.000 -2.129 -0.685", "N -1.843 1.064 -0.685", "N 0.000 0.000 2.246", "N 0.000 0.000 -3.482", "In 1.802 1.040 -2.844", "In 0.000 -2.081 -2.844", "In -1.802 1.040 -2.844", "In 1.778 1.026 2.914", "In 0.000 -2.053 2.914", "In -1.778 1.026 2.914", "In 1.798 3.091 0.029", "In 3.576 0.011 0.029", "In -1.778 -3.103 0.029", "In 1.779 -3.103 0.029", "In -3.576 0.011 0.029", "In -1.798 3.092 0.029"]}, "run_times": ["r²SCAN relaxation of the perfect crystal, in the DFT code (4 atoms): 14 s on 8 vCPUs (AMD EPYC).", "r²SCAN relaxation of a fault, with single points of it and of the perfect crystal, in the DFT code (16 atoms): 78 s on 16 vCPUs (AMD EPYC).", "a search of a guest's sites and forms on the learned potential PET-MAD (192 atoms): 97 s on 16 vCPUs (AMD EPYC).", "r²SCAN runs of the wide cell without a guest, in the DFT code, 2 runs (192 atoms): 18 to 160 s each on 16 vCPUs (AMD EPYC).", "r²SCAN relaxation and single point of a guest at one site, in the DFT code, 6 runs (192 atoms): 354 to 1,375 s each on 16 vCPUs (AMD EPYC, Intel Xeon).", "HSE06 single points on r²SCAN's structures, in the DFT code (192 atoms): 96 s on one H100.", "PBEsol search for the perfect crystal's volume, in the DFT code (4 atoms): 5 s on 8 vCPUs (AMD EPYC).", "PBEsol single points on r²SCAN's structures, in the DFT code, 4 runs (192 atoms): 202 to 275 s each on 16 vCPUs (AMD EPYC, Intel Xeon)."]}